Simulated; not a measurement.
{"material": "P6₃/mmc Ho(0001) on P6₃22 CaTa₄O₁₁(11-20)", "family": "metals on semiconductors and insulators", "design": {"substrate": "CaTa4O11", "film": "Ho", "fit": 1}, "method": "One abrupt interface between two stoichiometric slabs in vacuum, at 0 K, with the film strained to the substrate. Indices are on the axes of each space group's standard setting. Each crystal was relaxed beforehand in r²SCAN+rVV10 in VASP. The learned potential PET-MAD ranked its faces and endings, and with D3 chose the arrangement, and but for magnetic metals and some other magnets set the film's thinning and inner displacements and each slab's far face, which DFT holds as they are. r²SCAN+rVV10 in our DFT code (PAW, 480 eV, dipole correction) relaxed up to 6 Å on each side of the interface, and the same atoms of each slab alone, for up to three pairs of endings. The values are those of the pair with the highest work of separation less the cost of its two cuts, which is the potential's less what the bare slabs gain in DFT. Band edges are those of the unstrained bulk crystals in HSE06, plus any spin–orbit shift from r²SCAN in VASP, lined up by the atoms' potentials in each slab's middle, and followed to the interface along any field there.", "check_against_measurements": {"summary": "The barriers were compared with published measurements on 249 pairs, whatever face was measured and with a pair's two barriers related by its measured gap, and were 0.45 eV off for electrons and 0.53 for holes (root mean square), with the largest misses on wide gaps. Their differences between two substrates under one metal beat predicting none, though for electrons only narrowly without the gaps of over 5 eV, but those between two metals on one substrate didn't: they were 0.44 eV off against 0.38, though 70% of those measured at 0.2 eV or more had the right sign. The works were compared with those of 62 pairs, mostly from liquid drops on ceramics or glass and then raised by 28% (the median by which the solid metals' calculated surface energies exceed their liquids' measured surface tensions), and were 0.76 J/m² too high on average, most of all on nitrides, SiC and diamond, and their differences were worse than predicting none (1.04 against 0.54 J/m²). The dipole is unchecked. Where two metals' barriers were calculated to differ by 0.65 eV or more, the measured difference was typically a third of that, so a ranking of metals is the calculation's, and may not hold in real contacts. The 25 electron barriers that were calculated at 0.6 eV or less, with 1.5 eV or more for holes, were 0.5 eV too low on average. About a fifth of the library was added after this comparison: most of its magnets, ordered alloys and semimetals, every crystal of over 24 atoms, and those with Pr, Nd or a noble gas. Eleven electron barriers with those metals, seven of them Cr's, were then 0.77 eV off, or 0.43 without Cr on BN, which was 2.2 eV too low. Three more were stopped unfinished.", "properties": {"electron barrier": {"bar": "missed, with an error in a change of substrate of 0.63 eV, against a bar of 0.40 and 1.31 for predicting no change", "least_change_taken_as_resolved": "0.65 eV"}, "hole barrier": {"bar": "missed, with an error in a change of substrate of 0.80 eV, against a bar of 0.40 and 1.71 for predicting no change", "least_change_taken_as_resolved": "0.8 eV"}}, "failed": {"a barrier's change between two metals on one substrate": "an error of 0.44 eV, against a bar of 0.40 and 0.38 for predicting no change", "work of separation": "an error in a change of 1.04 J/m², against a bar of 0.45 and 0.54 for predicting no change"}}, "known_limit": "Against measurements of liquid metals on crystals with a gap, this method's works of separation did worse than predicting no change. They are those of ideal, clean faces, and can be many times the measured ones, above all on diamond, SiC and nitrides. Where our DFT code holds a lanthanide's 4f shell in the core, it uses pslibrary's PAW files with an added f projector. That projector was set by agreement with VASP, so a repeat in VASP isn't wholly independent.", "warnings": ["The 4f electrons of Ho are held in the core, as for a trivalent atom, by pslibrary's PAW files with an added f projector that was set by agreement with VASP.", "Only those faces of CaTa₄O₁₁ that have small cells were tried, so it may have one of lower energy.", "Nothing tests how far the two crystals would react in time, or whether this interface could be grown. Other faces, endings or oxygen contents can give very different values."], "caution": "Some of these results are doubtful; see the notes after them.", "substrate": {"formula": "CaTa4O11", "space_group": "P6_322", "lattice_lengths_A": [6.202, 6.202, 12.276], "face": "(11-20)", "cells_in_the_ending": 1, "outer_planes_before_relaxing": "Ta₂O₂, O₆ at 0.6 Å, Ta₃O₂ at 1.1 Å, O₄ at 1.4 Å (the cut goes through a plane of Ta₃O₄, and leaves it partly filled, with Ta₂O₂)", "on_the_relaxed_bare_face": "each element's outermost atom lies at a depth of 0.0 Å for O, 1.5 Å for Ta and 3.2 Å for Ca", "hse06_gap_eV": 4.95, "r2scan_rvv10_gap_without_spin_orbit_coupling_eV": 4.12, "spin_orbit_coupling_included": true, "bare_ionisation_energy_eV": 8.82, "bare_electron_affinity_eV": 3.87}, "film": {"formula": "Ho", "space_group": "P6_3/mmc", "lattice_lengths_A": [3.595, 3.595, 5.544], "face": "(0001)", "cells_in_the_ending": 1, "outer_planes_before_relaxing": "Ho, Ho at 2.8 Å", "note": "The lattice lengths are the unstrained crystal's, and the bare levels the strained film's.", "bare_work_function_eV": 3.39}, "fit": "12 cells of Ho(0001) on 1 of CaTa₄O₁₁(11-20), with [1-210] along [1-100], in 131.9 Å² and 252 atoms; the film is strained by −0.4% and −1.4% in the plane and +0.8% along its normal", "values": {"electron_barrier_eV": 0.56, "hole_barrier_eV": 4.39, "work_of_separation_J_per_m2": 2.94, "shortest_distance_across_A": 2.16, "interface_dipole_eV": -1.04}, "standard_errors": {}, "definitions": {"electron_barrier_eV": "The substrate's conduction edge less the Fermi level.", "hole_barrier_eV": "The Fermi level less the substrate's valence edge.", "work_of_separation_J_per_m2": "The energy to part the interface into two relaxed slabs, with the film still strained.", "shortest_distance_across_A": "The shortest distance between an atom of the substrate and one of the film.", "interface_dipole_eV": "How far joining raises the film's levels against the substrate's, from where a common vacuum level puts them."}, "search": ["the learned potential PET-MAD, with D3's dispersion, relaxed 30 placings of 3 pairs of endings, and has a work of separation of 2.73 J/m² for this one", "CaTa₄O₁₁ ends, before relaxing and in one cell of its face, in Ta₂O₂, O₆ at 0.6 Å, Ta₃O₂ at 1.1 Å, O₄ at 1.4 Å (the cut goes through a plane of Ta₃O₄, and leaves it partly filled, with Ta₂O₂)", "Ho ends, before relaxing and in one cell of its face, in Ho, Ho at 2.8 Å", "the potential has no spin, and was given Y in place of Ho"], "other_endings": ["in the same DFT with CaTa₄O₁₁ ending in O₃, Ta₃O₂ at 0.5 Å, O₄ at 0.9 Å, Ca₂Ta₂O₄ at 1.5 Å (the cut goes through a plane of O₆, and leaves it partly filled, with O₃), which ranks 0.13 J/m² behind: electron barrier 0.70 eV, hole barrier 4.26 eV, dipole −0.21 eV and work of separation 2.91 J/m², with a bare ionisation energy of 7.86 eV for CaTa₄O₁₁ and Ho–O nearest across (its joined cell's furthest atom, of O, moved 1.77 Å; less sure, for a field in a slab, states deep in a bare slab's gap, a rearranged joined cell, a rearranged bare slab and the start of a reaction or of mixing)", "in the same DFT with CaTa₄O₁₁ ending in TaO₄, Ca₂Ta₂O₄ at 0.9 Å, TaO₄ at 1.6 Å, Ta₂O₂ at 1.9 Å (the cut goes through a plane of Ta₃O₆, and leaves it partly filled, with TaO₄), which ranks 0.56 J/m² behind: electron barrier 0.69 eV, hole barrier 4.27 eV, dipole +0.22 eV and work of separation 2.38 J/m², with a bare ionisation energy of 7.44 eV for CaTa₄O₁₁ and Ho–O nearest across (its joined cell's furthest atom, of Ho, moved 1.34 Å; less sure, for a rearranged joined cell and a rearranged bare slab)"], "bonding": "shortest distance across 2.16 Å (Ho–O, the film's atom first); contacts within 1.17 times their covalent radii and 0.7 Å of both atoms' shortest: Ho–O 16.7 per nm² at 2.16–2.49 Å, Ho–Ta 3.0 per nm² at 2.85–3.28 Å", "structure": {"cell_A": [[10.743, 0.0, 0.0], [0.0, 12.276, 0.0], [0.0, 0.0, 44.8]], "symbols": "Ta O O O O Ca Ca Ta Ta O O O O O O O O Ta O O Ta Ta O O O O O O Ta Ta O O Ta O O O O Ca Ca Ta Ta O O O O O O O O Ta O O Ta Ta O O O O O O Ta Ta O O Ta O O O O Ca Ca Ta Ta O O O O O O O O Ta O O Ta Ta O O O O O O Ta Ta O O Ta O O O O Ca Ca Ta Ta O O O O O O O O Ta O O Ta Ta O O O O O O Ta Ta O O Ta O O O O Ca Ca Ta Ta O O O O O O O O Ta O O Ta Ta O O O O O O Ta Ta O O Ta O O O O Ca Ca Ta Ta O O O O O O O O Ta O O Ta Ta O O O O O O Ta Ta O O Ho Ho Ho Ho Ho Ho Ho Ho Ho Ho Ho Ho Ho Ho Ho Ho Ho Ho Ho Ho Ho Ho Ho Ho Ho Ho Ho Ho Ho Ho Ho Ho Ho Ho Ho Ho Ho Ho Ho Ho Ho Ho Ho Ho Ho Ho Ho Ho Ho Ho Ho Ho Ho Ho Ho Ho Ho Ho Ho Ho", "substrate_atoms": 192, "positions_from_the_learned_potential_A": [[5.38, 12.28, 7.11], [1.32, 6.94, 6.67], [9.41, 5.31, 6.68], [4.41, 1.65, 6.55], [6.34, 10.62, 6.56], [7.36, 3.24, 7.72], [3.39, 9.04, 7.73], [7.07, 9.26, 7.78], [3.68, 3.0, 7.78], [6.99, 0.91, 7.48], [3.77, 6.64, 7.7], [6.97, 5.64, 7.69], [3.75, 11.38, 7.49], [5.58, 8.25, 8.09], [5.16, 4.03, 8.09], [9.23, 0.0, 8.4], [1.51, 12.27, 8.4], [5.37, 6.14, 8.65], [8.46, 8.04, 7.79], [2.28, 4.22, 7.8], [8.94, 6.0, 8.2], [1.8, 6.28, 8.2], [1.95, 8.05, 9.09], [8.78, 4.23, 9.1], [0.0, 6.13, 8.99], [5.38, 12.27, 9.05], [3.38, 2.0, 9.26], [7.38, 10.27, 9.26], [7.48, 0.18, 9.5], [3.27, 12.1, 9.5], [7.63, 2.02, 9.71], [3.12, 10.26, 9.72], [10.74, 12.27, 9.57], [6.53, 6.73, 10.03], [4.23, 5.54, 10.03], [10.44, 1.91, 10.02], [0.31, 10.36, 10.02], [1.73, 3.03, 10.81], [9.02, 9.24, 10.81], [1.72, 9.14, 10.71], [9.02, 3.13, 10.71], [1.79, 0.45, 10.66], [8.95, 6.56, 10.57], [1.8, 5.72, 10.56], [8.95, 11.83, 10.66], [0.24, 8.09, 11.35], [10.5, 4.18, 11.35], [4.03, 12.24, 11.36], [6.71, 0.04, 11.36], [0.0, 6.14, 11.43], [3.08, 8.01, 11.59], [7.66, 4.26, 11.59], [3.42, 6.07, 11.74], [7.34, 6.2, 11.74], [7.48, 8.09, 12.19], [3.26, 4.19, 12.19], [5.37, 6.14, 12.17], [0.0, 0.0, 12.2], [8.72, 1.92, 12.23], [2.03, 10.36, 12.23], [1.93, 0.0, 12.62], [8.81, 0.0, 12.62], [2.32, 1.92, 12.74], [8.42, 10.36, 12.74], [5.37, 0.0, 12.87], [1.33, 6.14, 12.97], [9.41, 6.14, 12.97], [5.08, 1.92, 13.15], [5.66, 10.36, 13.15], [7.16, 3.07, 13.74], [3.58, 9.21, 13.74], [7.16, 9.21, 13.74], [3.58, 3.07, 13.74], [7.16, 0.43, 13.74], [3.58, 6.57, 13.74], [7.16, 5.71, 13.74], [3.58, 11.85, 13.74], [5.66, 8.05, 14.33], [5.08, 4.22, 14.33], [9.41, 0.0, 14.51], [1.33, 0.0, 14.51], [5.37, 6.14, 14.61], [8.42, 8.05, 14.74], [2.32, 4.22, 14.74], [8.81, 6.14, 14.85], [1.93, 6.14, 14.85], [2.03, 8.05, 15.25], [8.72, 4.22, 15.25], [0.0, 6.14, 15.27], [5.37, 0.0, 15.3], [3.35, 1.92, 15.33], [7.4, 10.36, 15.33], [7.3, 0.0, 15.72], [3.44, 0.0, 15.72], [7.69, 1.92, 15.84], [3.05, 10.36, 15.84], [0.0, 0.0, 15.97], [6.7, 6.14, 16.07], [4.04, 6.14, 16.07], [10.45, 1.92, 16.25], [0.29, 10.36, 16.25], [1.79, 3.07, 16.84], [8.95, 9.21, 16.84], [1.79, 9.21, 16.84], [8.95, 3.07, 16.84], [1.79, 0.43, 16.84], [8.95, 6.57, 16.84], [1.79, 5.71, 16.84], [8.95, 11.85, 16.84], [0.29, 8.05, 17.43], [10.45, 4.22, 17.43], [4.04, 0.0, 17.61], [6.7, 0.0, 17.61], [0.0, 6.14, 17.71], [3.05, 8.05, 17.84], [7.69, 4.22, 17.84], [3.44, 6.14, 17.96], [7.3, 6.14, 17.96], [7.4, 8.05, 18.35], [3.35, 4.22, 18.35], [5.37, 6.14, 18.38], [0.0, 0.0, 18.41], [8.72, 1.92, 18.43], [2.03, 10.36, 18.43], [1.93, 0.0, 18.83], [8.81, 0.0, 18.83], [2.32, 1.92, 18.94], [8.42, 10.36, 18.94], [5.37, 0.0, 19.07], [1.33, 6.14, 19.17], [9.41, 6.14, 19.17], [5.08, 1.92, 19.35], [5.66, 10.36, 19.35], [7.15, 3.1, 19.86], [3.61, 9.21, 19.85], [7.16, 9.21, 19.89], [3.6, 3.08, 19.89], [7.12, 0.35, 20.02], [3.57, 6.59, 19.95], [7.17, 5.69, 19.94], [3.63, 11.88, 20.04], [5.67, 8.07, 20.53], [5.08, 4.21, 20.52], [9.42, 12.21, 20.69], [1.34, 12.25, 20.68], [5.38, 6.15, 20.81], [8.47, 8.1, 20.93], [2.29, 4.22, 20.95], [8.81, 6.2, 21.04], [1.93, 6.11, 21.03], [2.01, 8.1, 21.41], [8.77, 4.26, 21.46], [10.72, 6.23, 21.5], [5.39, 0.0, 21.89], [3.35, 1.94, 21.55], [7.41, 10.34, 21.59], [7.34, 12.21, 22.04], [3.48, 0.08, 22.05], [7.68, 1.89, 22.01], [3.12, 10.41, 22.2], [0.04, 12.22, 22.07], [6.78, 6.16, 22.24], [4.06, 6.14, 22.26], [10.47, 1.94, 22.27], [0.38, 10.34, 22.48], [1.75, 2.99, 22.88], [9.1, 9.25, 22.86], [1.93, 9.13, 22.99], [8.98, 2.98, 22.87], [1.7, 0.49, 23.1], [8.93, 6.71, 23.26], [1.75, 5.81, 23.09], [9.1, 11.9, 23.1], [0.35, 8.2, 23.95], [10.44, 4.21, 23.7], [3.86, 0.19, 24.06], [6.93, 0.01, 24.02], [0.01, 6.23, 23.93], [3.15, 8.03, 24.04], [7.52, 4.02, 23.93], [3.47, 5.87, 24.17], [7.29, 5.93, 24.17], [7.37, 7.31, 25.61], [3.26, 4.01, 24.42], [5.39, 5.93, 24.57], [0.04, 11.96, 25.31], [9.03, 2.05, 24.68], [1.99, 10.25, 24.8], [2.1, 12.23, 25.07], [8.71, 12.19, 25.12], [1.47, 1.93, 25.47], [8.8, 10.08, 25.04], [8.79, 6.39, 38.25], [8.79, 8.47, 35.47], [8.79, 6.41, 32.57], [8.79, 8.49, 29.57], [8.93, 6.33, 26.96], [8.79, 0.26, 38.25], [8.79, 2.33, 35.47], [8.79, 0.28, 32.57], [8.93, 2.53, 29.65], [7.8, 0.33, 27.84], [7.0, 3.33, 38.25], [7.0, 5.4, 35.47], [7.0, 3.35, 32.57], [7.05, 5.39, 29.74], [7.33, 3.04, 25.96], [5.21, 6.39, 38.25], [5.21, 8.47, 35.47], [5.21, 6.41, 32.57], [5.15, 8.4, 29.48], [5.48, 6.22, 26.82], [7.0, 9.46, 38.25], [7.0, 11.54, 35.47], [7.0, 9.48, 32.57], [6.6, 11.26, 30.03], [7.31, 9.4, 26.52], [5.21, 0.26, 38.25], [5.21, 2.33, 35.47], [5.21, 0.28, 32.57], [5.34, 2.29, 29.37], [5.41, 0.04, 25.59], [3.42, 3.33, 38.25], [3.42, 5.4, 35.47], [3.42, 3.35, 32.57], [3.49, 5.37, 29.73], [3.27, 2.98, 26.37], [1.63, 6.39, 38.25], [1.63, 8.47, 35.47], [1.63, 6.41, 32.57], [1.6, 8.57, 29.42], [1.68, 6.31, 26.99], [3.42, 9.46, 38.25], [3.42, 11.54, 35.47], [3.42, 9.48, 32.57], [3.27, 11.74, 28.54], [3.52, 9.07, 25.96], [1.63, 0.26, 38.25], [1.63, 2.33, 35.47], [1.63, 0.28, 32.57], [1.74, 2.42, 29.82], [0.34, 0.77, 27.3], [10.58, 3.33, 38.25], [10.58, 5.4, 35.47], [10.58, 3.35, 32.57], [10.69, 5.39, 29.77], [10.57, 3.51, 25.81], [10.58, 9.46, 38.25], [10.58, 11.54, 35.47], [10.58, 9.48, 32.57], [10.39, 11.46, 29.9], [0.05, 9.73, 25.99]], "relaxed_positions_A": [[5.38, 12.28, 7.11], [1.32, 6.94, 6.67], [9.41, 5.31, 6.68], [4.41, 1.65, 6.55], [6.34, 10.62, 6.56], [7.36, 3.24, 7.72], [3.39, 9.04, 7.73], [7.07, 9.26, 7.78], [3.68, 3.0, 7.78], [6.99, 0.91, 7.48], [3.77, 6.64, 7.7], [6.97, 5.64, 7.69], [3.75, 11.38, 7.49], [5.58, 8.25, 8.09], [5.16, 4.03, 8.09], [9.23, 0.0, 8.4], [1.51, 12.27, 8.4], [5.37, 6.14, 8.65], [8.46, 8.04, 7.79], [2.28, 4.22, 7.8], [8.94, 6.0, 8.2], [1.8, 6.28, 8.2], [1.95, 8.05, 9.09], [8.78, 4.23, 9.1], [0.0, 6.13, 8.99], [5.38, 12.27, 9.05], [3.38, 2.0, 9.26], [7.38, 10.27, 9.26], [7.48, 0.18, 9.5], [3.27, 12.1, 9.5], [7.63, 2.02, 9.71], [3.12, 10.26, 9.72], [10.74, 12.27, 9.57], [6.53, 6.73, 10.03], [4.23, 5.54, 10.03], [10.44, 1.91, 10.02], [0.31, 10.36, 10.02], [1.73, 3.03, 10.81], [9.02, 9.24, 10.81], [1.72, 9.14, 10.71], [9.02, 3.13, 10.71], [1.79, 0.45, 10.66], [8.95, 6.56, 10.57], [1.8, 5.72, 10.56], [8.95, 11.83, 10.66], [0.24, 8.09, 11.35], [10.5, 4.18, 11.35], [4.03, 12.24, 11.36], [6.71, 0.04, 11.36], [0.0, 6.14, 11.43], [3.08, 8.01, 11.59], [7.66, 4.26, 11.59], [3.42, 6.07, 11.74], [7.34, 6.2, 11.74], [7.48, 8.09, 12.19], [3.26, 4.19, 12.19], [5.37, 6.14, 12.17], [0.0, 0.0, 12.2], [8.72, 1.92, 12.23], [2.03, 10.36, 12.23], [1.93, 0.0, 12.62], [8.81, 0.0, 12.62], [2.32, 1.92, 12.74], [8.42, 10.36, 12.74], [5.37, 0.0, 12.87], [1.33, 6.14, 12.97], [9.41, 6.14, 12.97], [5.08, 1.92, 13.15], [5.66, 10.36, 13.15], [7.16, 3.07, 13.74], [3.58, 9.21, 13.74], [7.16, 9.21, 13.74], [3.58, 3.07, 13.74], [7.16, 0.43, 13.74], [3.58, 6.57, 13.74], [7.16, 5.71, 13.74], [3.58, 11.85, 13.74], [5.66, 8.05, 14.33], [5.08, 4.22, 14.33], [9.41, 0.0, 14.51], [1.33, 0.0, 14.51], [5.37, 6.14, 14.61], [8.42, 8.05, 14.74], [2.32, 4.22, 14.74], [8.81, 6.14, 14.85], [1.93, 6.14, 14.85], [2.03, 8.05, 15.25], [8.72, 4.22, 15.25], [0.0, 6.14, 15.27], [5.37, 0.0, 15.3], [3.35, 1.92, 15.33], [7.4, 10.36, 15.33], [7.3, 0.0, 15.72], [3.44, 0.0, 15.72], [7.69, 1.92, 15.84], [3.05, 10.36, 15.84], [0.0, 0.0, 15.97], [6.7, 6.14, 16.07], [4.04, 6.14, 16.07], [10.45, 1.92, 16.25], [0.29, 10.36, 16.25], [1.79, 3.07, 16.84], [8.95, 9.21, 16.84], [1.79, 9.21, 16.84], [8.95, 3.07, 16.84], [1.79, 0.43, 16.84], [8.95, 6.57, 16.84], [1.79, 5.71, 16.84], [8.95, 11.85, 16.84], [0.29, 8.05, 17.43], [10.45, 4.22, 17.43], [4.04, 0.0, 17.61], [6.7, 0.0, 17.61], [0.0, 6.14, 17.71], [3.05, 8.05, 17.84], [7.69, 4.22, 17.84], [3.44, 6.14, 17.96], [7.3, 6.14, 17.96], [7.4, 8.05, 18.35], [3.35, 4.22, 18.35], [5.37, 6.14, 18.38], [0.0, 0.0, 18.41], [8.72, 1.92, 18.43], [2.03, 10.36, 18.43], [1.93, 0.0, 18.83], [8.81, 0.0, 18.83], [2.32, 1.92, 18.94], [8.42, 10.36, 18.94], [5.37, 0.0, 19.07], [1.33, 6.14, 19.17], [9.41, 6.14, 19.17], [5.08, 1.92, 19.35], [5.66, 10.36, 19.35], [7.16, 3.1, 19.93], [3.6, 9.21, 19.91], [7.16, 9.21, 19.93], [3.59, 3.08, 19.93], [7.12, 0.36, 20.0], [3.57, 6.58, 19.93], [7.18, 5.71, 19.93], [3.63, 11.9, 20.02], [5.67, 8.07, 20.53], [5.07, 4.22, 20.53], [9.42, 12.24, 20.67], [1.32, 12.26, 20.65], [5.37, 6.15, 20.84], [8.45, 8.07, 20.94], [2.29, 4.22, 20.96], [8.83, 6.16, 21.07], [1.92, 6.12, 21.06], [2.02, 8.09, 21.41], [8.78, 4.24, 21.42], [10.73, 6.23, 21.39], [5.4, 0.01, 21.86], [3.33, 1.91, 21.54], [7.42, 10.36, 21.56], [7.36, 12.24, 22.05], [3.5, 0.05, 22.08], [7.72, 1.88, 22.01], [3.13, 10.41, 22.16], [0.05, 12.23, 22.06], [6.78, 6.15, 22.23], [3.99, 6.15, 22.23], [10.49, 1.92, 22.3], [0.39, 10.36, 22.42], [1.76, 3.0, 22.95], [9.12, 9.26, 22.83], [1.92, 9.12, 23.01], [9.02, 3.02, 22.92], [1.7, 0.44, 23.11], [8.97, 6.64, 23.25], [1.71, 5.8, 23.12], [9.1, 11.89, 23.07], [0.35, 8.23, 23.88], [10.44, 4.2, 23.72], [3.89, 0.23, 24.06], [6.93, 0.0, 24.01], [0.02, 6.21, 24.11], [3.18, 8.05, 24.02], [7.51, 4.01, 23.88], [3.42, 5.85, 24.19], [7.3, 5.94, 24.18], [7.38, 7.36, 25.55], [3.39, 3.97, 24.38], [5.36, 5.96, 24.56], [0.04, 11.93, 25.32], [8.98, 2.04, 24.67], [1.98, 10.27, 24.74], [2.14, 12.24, 25.11], [8.7, 12.2, 25.12], [1.47, 1.97, 25.43], [8.81, 10.09, 25.01], [8.84, 6.27, 37.91], [8.84, 8.34, 35.13], [8.85, 6.29, 32.23], [8.78, 8.38, 29.47], [8.96, 6.38, 26.87], [8.84, 0.13, 37.91], [8.84, 2.2, 35.13], [8.85, 0.15, 32.23], [9.02, 2.54, 29.43], [7.82, 0.33, 27.8], [7.05, 3.2, 37.91], [7.05, 5.27, 35.13], [7.06, 3.22, 32.23], [7.06, 5.23, 29.51], [7.32, 3.11, 25.9], [5.26, 6.27, 37.91], [5.26, 8.34, 35.13], [5.27, 6.29, 32.23], [5.2, 8.25, 29.34], [5.51, 6.33, 26.71], [7.05, 9.34, 37.91], [7.05, 11.41, 35.13], [7.06, 9.36, 32.23], [6.46, 11.08, 29.75], [7.33, 9.44, 26.48], [5.26, 0.13, 37.91], [5.26, 2.2, 35.13], [5.27, 0.15, 32.23], [5.35, 2.21, 29.16], [5.41, 0.03, 25.61], [3.47, 3.2, 37.91], [3.47, 5.27, 35.13], [3.47, 3.22, 32.23], [3.54, 5.28, 29.49], [3.23, 3.03, 26.32], [1.68, 6.27, 37.91], [1.68, 8.34, 35.13], [1.68, 6.29, 32.23], [1.6, 8.49, 29.29], [1.61, 6.35, 26.89], [3.47, 9.34, 37.91], [3.47, 11.41, 35.13], [3.47, 9.36, 32.23], [3.24, 11.65, 28.46], [3.48, 9.1, 25.97], [1.68, 0.13, 37.91], [1.68, 2.2, 35.13], [1.68, 0.15, 32.23], [1.77, 2.37, 29.64], [0.4, 0.72, 27.27], [10.63, 3.2, 37.91], [10.63, 5.27, 35.13], [10.64, 3.22, 32.23], [10.73, 5.29, 29.55], [10.56, 3.53, 25.89], [10.63, 9.34, 37.91], [10.63, 11.41, 35.13], [10.64, 9.36, 32.23], [10.35, 11.29, 29.64], [0.06, 9.67, 25.87]], "largest_force_eV_per_A": 0.044}, "notes_on_the_results": {"warnings": ["CaTa₄O₁₁'s bare levels, and so the dipole, are those of its partly filled plane, and may be far from a real surface's. So may the line-up, where the crystals hardly bond.", "The joined cell has rearranged, moving an atom of O in CaTa₄O₁₁ by 1.2 Å and an atom of Ho in Ho by 1.6 Å, and another search could end elsewhere.", "Alone, the slab of CaTa₄O₁₁ has rearranged, moving an atom of O by 2.6 Å. Its bare levels are that slab's, and the work is measured against it."]}, "run_times": ["structure search with the learned potential PET-MAD and D3 (252 atoms): 1,477 s on 16 vCPUs (Intel Xeon).", "r²SCAN+rVV10 potentials and edges of a bulk crystal in our DFT code (32 atoms): 14 s on 16 vCPUs (AMD EPYC).", "HSE06 band edges of a bulk crystal in our DFT code (32 atoms): 20 s on 60 vCPUs (AMD EPYC).", "r²SCAN+rVV10 relaxation of a slab in our DFT code, 9 runs (60 to 252 atoms): 121 to 3,872 s each on 16 vCPUs (AMD EPYC, Intel Xeon).", "r²SCAN+rVV10 single point of a slab in our DFT code, 6 runs (192 to 252 atoms): 166 to 1,129 s each on 60 vCPUs (AMD EPYC, Intel Xeon).", "r²SCAN+rVV10 single point of a slab in our DFT code (60 atoms): 400 s on 16 vCPUs (Intel Xeon)."]}